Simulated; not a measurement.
{"film": "amorphous InGaZnO₄ of low density (5.24 g/cm³)", "defect": "one H in an oxygen vacancy", "series": "Single H atoms in oxygen vacancies in amorphous InGaZnO₄ of low density (5.24 g/cm³), from site to site", "method": "Plane-wave PAW DFT in our DFT code, at the one k-point (¼, ¼, ¼) and at the film's own fixed lattice. r²SCAN found the structures, with the middle of a smooth cutoff at 330 eV in the searches and then at 540 eV. HSE06, DD-PBE0 and HISS are single points at those structures, at 510 eV. DD-PBE0 has 1/ε∞ = 0.307 of exact exchange, by the film's calculated ε∞, and HISS is a double range-separated hybrid. An even number of electrons was relaxed without spin, and then tested for a lower magnetic state in r²SCAN, but in the hybrids only at saddles with a narrow gap. \"HSE06, relaxed\" is no single point, but has each structure converged again in HSE06. At each charge DFT relaxed starting structures about the site, and for a full shell that stayed there a learned potential proposed more. The lowest form at the site was taken, which needn't be the lowest in the cell. Where hops were searched, it then settled, step by step, into any lower minimum that it reaches with its electrons kept, either over less than 0.2 eV or, if that minimum is no hop away, by a way no higher than its lowest hop. Values are for the settled form unless they say otherwise. Only forms with the H on metal were searched, and a hydroxyl beside trapped electrons may lie lower. Further electrons count as the defect's if a metal within 4.2 Å of the H has a good share of them, so their trap may be a new bond beside it. Some starts at −1 moved metals or an O by 1 to 3 Å to make room for one, and how fast such a form arises is unknown. The learned potential followed up only the first round of those starts, and only where that gave a new or lower form. A hop moves an O or H by over 1.5 Å to another site, or changes what an H is bonded to. It keeps any trapped electrons at every minimum and saddle on its way, and in r²SCAN has a barrier back of at least 0.15 eV. Its barrier is r²SCAN's highest saddle over the start, with no zero-point energy or correction for images. Where it has several, those within 0.1 eV of that one were tested too, and some lower ones, as where its prefactor is large. Its rate adds the waiting time over any of them that lengthens the wait by a quarter or more in some method. An untested one may still be the slowest. A rate is along that one way, and counts no time in any minimum but the start. A hop's end may fall further. A single hop may be undone, so these aren't the activation energies of diffusion. Climbing-image nudged elastic bands (NEBs) ran towards the likeliest neighbouring minima. A saddle was sought at each hump, and any that converged was relaxed down both sides, until saddles, or NEBs with no hump, joined the two ends, or a few rounds had run. The lowest hops found are given, with each sort of end in turn. Rates are from harmonic transition-state theory with quantum modes and no thermal expansion, times Skodje and Truhlar's tunnelling factor for a parabolic barrier. A prefactor is one saddle's rate divided by exp(−barrier/kT), so it includes the zero-point energy, which the barrier leaves out. Every method's rate has r²SCAN's prefactor, in which any other mode within 15 cm⁻¹ of zero counts as 15. The modes are the whole cell's, at the lower cutoff. Structures and charges are r²SCAN's. In, Ga and Zn count as bonded to O within 2.65, 2.35 and 2.5 Å, and to H within 2.45, 2.2 and 2.25. A bond to O is broken or made if it passes that by 0.15 Å on both sides. Coordinates are in Å from the O, the vacant site, the H or the middle of two H.", "film's_making": "The film is modelled by 8 cubic, periodic and stoichiometric cells of 168 atoms, with no surface and no hydrogen of their own. A learned potential cooled each from a melt, at 10 K/ps from 1,900 to 700 K, in a swollen box that it then released, which left it less dense, with wider voids. r²SCAN relaxed the cells to zero pressure, though a cube keeps a shear stress of about 1 GPa, and aged them: it put a vacancy (neutral, and +2) or a proton at each O, or a hydride beside each metal atom, relaxed, undid that and relaxed again, and kept any form that was over 0.04 eV lower with no O–O or metal–metal bond. A wider search can still find lower ones. A sputtered or ALD film isn't made so, and its structure may differ.", "known_errors": "At 34 sites r²SCAN's search was repeated with twice the effort and another seed. Of their 50 lowest barriers, 37 stayed within 0.05 eV. The rest moved by a median of 24%, and three several-fold, mostly as the defect began in another form. At the full cutoff and with opposite finite differences, 12 hops' r²SCAN prefactors moved by 0.08 of a decade (root mean square; 20%), but the harmonic approximation itself wasn't tested. Converged again in cells eight times as large, in r²SCAN at the lower cutoff, 61 barriers moved by 0.10 eV (root mean square; 12% of their mean), and most where the defect rearranges the film widely. Nine more had saddles whose filled level lay over r²SCAN's conduction edge or within 0.3 eV of it, and at least four of those ionised. Even with their electrons kept at the defect, the nine fell by 25% on average (17% in HSE06 at those structures), and two by over 75%. At the same structures, 31 r²SCAN barriers differed in VASP by 0.05 eV (root mean square; 6%). Against the RPA at the same structures, 36 barriers of defects with H were on average 12% lower in r²SCAN, and 7 to 8% in HSE06 and DD-PBE0, while HISS's scattered by 12%. For 24 of bare vacancies, the root mean square difference was 5% in HSE06 and DD-PBE0, 10% in r²SCAN and 14% in HISS.", "lab_check": "We found no measured barrier or rate that is known to be this defect's, so these values are unchecked. Models of films' anneals and transistors' drift that were built on like calculations have missed their tests against measurements.", "cell": {"atoms": "In24 Ga24 Zn24 O96", "side_Å": 13.43, "film's_density_g/cm³": 5.24}, "site": "cell 7, site 142 (Ga2Zn2), an O that was chosen at random, apart from its cell's others", "charges": [{"charge": "+1", "start": {"vacant_O_site_in_the_perfect_film": {"its_metals_(and_how_many_O_each_has)": "Ga at 1.86 Å (4 O), Ga at 1.90 Å (4 O), Zn at 2.03 Å (4 O), Zn at 2.27 Å (4 O)", "Bader_charge_e": -1.33, "electron's_potential_energy_over_the_mean_at_O_eV": -0.65}, "hydrogen_is": "H on metal", "hydrogen": [{"nearest_O_Å": 2.737, "its_metals": "Ga at 1.70 Å (3 O), Ga at 1.78 Å (3 O)", "Bader_charge_e": -0.47}]}, "search": "36 relaxations at neighbouring places, 31 NEBs and 33 saddles", "ionising": "It can give electrons to the conduction band, as it becomes a hydroxyl. In r²SCAN the lowest such way found has its top 1.76 eV over the start. That is only an upper bound, and has no rate, since the band lies well over its true edge at this k-point.", "hops": [{"hop": "H moves among the metals", "saddles_on_the_way": 2, "H_moves_Å": [2.55], "film's_change": {"furthest_move": "O by 1.59 Å", "move_over_0.5_Å": "3 O, 2 Ga, 2 Zn and 2 In", "bonds_broken": "1 In–O and 4 Zn–O", "bonds_made": "1 In–O, 2 Ga–O and 2 Zn–O"}, "saddle": {"its_unstable_mode_moves_most": "H", "hydrogen": [{"nearest_O_Å": 2.751, "its_metals": "Zn at 1.59 Å (3 O)", "Bader_charge_e": -0.44}], "atoms_within_3.5_Å_of_the_moving_H_xyz": "H 0.00 0.00 0.00; Zn -1.45 0.20 -0.62; O 1.25 1.97 -1.46; Ga 1.34 2.44 0.29; Ga 2.03 0.38 -1.95; O 2.69 -0.67 -0.63; O -2.76 -0.52 0.63; O -1.85 2.09 -1.27; O 1.65 -1.02 2.47; O -2.02 -0.65 -2.48; Zn 2.99 -0.31 1.28; O 2.67 1.67 1.15; O 1.34 -1.05 -2.90; In 1.92 -2.50 -1.28; In -2.05 -1.96 1.91", "imaginary_wavenumber_cm⁻¹": 115}, "end": {"hydrogen_is": "H on metal", "hydrogen": [{"nearest_O_Å": 2.797, "its_metals": "Zn at 1.60 Å (3 O)", "Bader_charge_e": -0.45}]}, "end_over_the_start_eV": {"r²SCAN": 0.49, "HSE06": 0.45, "DD-PBE0": 0.49, "HISS": 0.58, "HSE06, relaxed": 0.47}, "barrier_eV": {"r²SCAN": 1.01, "HSE06": 0.98, "DD-PBE0": 1.0, "HISS": 1.04, "HSE06, relaxed": 1.0}, "barrier's_range_across_methods": {"eV": 0.05, "percent_of_their_mean": 5}, "repeats": [{"method": "Exact exchange with RPA correlation in our DFT code, on r²SCAN's orbitals, with a screening cutoff of 200 eV and at the same k-point and structures. The program warns of so coarse a mesh, but in one InGaZnO₄ cell a 2×2×2 one moved a level and two barriers by under 0.01 eV (about 1% of a barrier).", "barrier_eV": 0.93}], "zero-point_change_eV": -0.07, "rates": {"100 °C": {"prefactor_THz": 560.0, "log10_of_the_rate_per_second": {"r²SCAN": 1.2, "HSE06": 1.5, "DD-PBE0": 1.2, "HISS": 0.7, "HSE06, relaxed": 1.2}, "range_in_decades": 0.7, "H's_rate_over_D's": 1.3}, "250 °C": {"prefactor_THz": 450.0, "log10_of_the_rate_per_second": {"r²SCAN": 5.0, "HSE06": 5.2, "DD-PBE0": 5.0, "HISS": 4.7, "HSE06, relaxed": 5.0}, "range_in_decades": 0.5, "H's_rate_over_D's": 1.2}, "400 °C": {"prefactor_THz": 410.0, "log10_of_the_rate_per_second": {"r²SCAN": 7.1, "HSE06": 7.2, "DD-PBE0": 7.1, "HISS": 6.9, "HSE06, relaxed": 7.1}, "range_in_decades": 0.4, "H's_rate_over_D's": 1.1}}}, {"hop": "from H on metal to a hydroxyl", "saddles_on_the_way": 1, "H_moves_Å": [3.11], "film's_change": {"furthest_move": "Ga by 0.37 Å"}, "saddle": {"its_unstable_mode_moves_most": "H", "hydrogen": [{"nearest_O_Å": 1.505, "its_metals": "Ga at 1.92 Å (3 O)", "Bader_charge_e": 0.04}], "atoms_within_3.5_Å_of_the_moving_H_xyz": "H 0.00 0.00 0.00; O -1.19 0.92 -0.01; Ga 1.22 -1.13 0.96; Zn 0.23 2.20 0.51; Ga 2.23 0.63 -1.17; O 1.50 2.27 -0.82; Ga -1.76 1.38 -1.76; O 1.41 -0.16 2.53; O -0.92 0.22 -2.87; O 0.18 -2.58 1.59; Zn -1.29 -1.57 -2.35; O -1.78 -2.42 -0.79; O -1.42 -0.42 2.87; O -0.61 2.47 2.18", "imaginary_wavenumber_cm⁻¹": 1320}, "end": {"hydrogen_is": "a hydroxyl", "hydrogen": [{"nearest_O_Å": 0.977, "next_O_Å": 2.4, "between_those_O_Å": 3.28, "nearest_O's_metals": "Ga at 1.95 Å (4 O), Zn at 2.07 Å (3 O), In at 2.29 Å (6 O)", "Bader_charge_e": 0.63}], "trapped_electrons": "weren't traced to particular atoms"}, "end_over_the_start_eV": {"r²SCAN": -0.48, "HSE06": -0.43, "DD-PBE0": -0.35, "HISS": -0.18, "HSE06, relaxed": -0.42}, "barrier_eV": {"r²SCAN": 1.58, "HSE06": 1.75, "DD-PBE0": 1.9, "HISS": 2.16, "HSE06, relaxed": 1.75}, "barrier's_range_across_methods": {"eV": 0.58, "percent_of_their_mean": 32}, "zero-point_change_eV": -0.15, "rates": {"100 °C": {"prefactor_THz": 7600.0, "log10_of_the_rate_per_second": {"r²SCAN": -5.5, "HSE06": -7.7, "DD-PBE0": -9.7, "HISS": -13.3, "HSE06, relaxed": -7.8}, "range_in_decades": 7.8, "H's_rate_over_D's": 4.7}, "250 °C": {"prefactor_THz": 1500.0, "log10_of_the_rate_per_second": {"r²SCAN": -0.1, "HSE06": -1.7, "DD-PBE0": -3.1, "HISS": -5.6, "HSE06, relaxed": -1.7}, "range_in_decades": 5.6, "H's_rate_over_D's": 2.4}, "400 °C": {"prefactor_THz": 820.0, "log10_of_the_rate_per_second": {"r²SCAN": 3.1, "HSE06": 1.8, "DD-PBE0": 0.7, "HISS": -1.3, "HSE06, relaxed": 1.8}, "range_in_decades": 4.3, "H's_rate_over_D's": 1.9}}}, {"hop": "from H on metal to a hydroxyl", "saddles_on_the_way": 2, "H_moves_Å": [2.36], "film's_change": {"furthest_move": "Zn by 1.79 Å", "move_over_0.5_Å": "2 Zn, 2 In, 2 Ga and 8 O", "bonds_broken": "4 In–O, 1 Ga–O and 2 Zn–O", "bonds_made": "4 In–O, 1 Ga–O and 3 Zn–O"}, "saddle": {"its_unstable_mode_moves_most": "H", "hydrogen": [{"nearest_O_Å": 1.468, "its_metals": "Ga at 1.75 Å (3 O), Zn at 1.89 Å (3 O)", "Bader_charge_e": -0.06}], "atoms_within_3.5_Å_of_the_moving_H_xyz": "H 0.00 0.00 0.00; O 0.56 1.35 -0.14; Ga 0.23 -1.24 1.22; Zn -1.63 -0.74 -0.61; Zn -0.98 2.27 0.38; Ga 1.57 1.24 -1.60; O -2.55 0.97 0.18; O 0.39 -0.27 2.78; O 1.82 -2.17 0.95; O -1.88 0.12 -2.38; O 1.08 0.01 -2.91; O 3.13 0.43 -1.04; O -0.78 -2.73 1.86", "imaginary_wavenumber_cm⁻¹": 998}, "end": {"hydrogen_is": "a hydroxyl", "hydrogen": [{"nearest_O_Å": 0.968, "next_O_Å": 2.6, "between_those_O_Å": 2.81, "nearest_O's_metals": "Ga at 1.86 Å (4 O), Zn at 1.94 Å (4 O)", "Bader_charge_e": 0.61}], "trapped_electrons": {"of_the_highest_filled_level": "Ga with 3 O has 25% (and gains 0.78 e), Zn with 3 O has 21% (and gains 0.39 e)", "closest_of_those_metals": "Ga–Zn at 2.43 Å, against 3.32 in the perfect film"}}, "end_over_the_start_eV": {"r²SCAN": 0.71, "HSE06": 0.87, "DD-PBE0": 1.02, "HISS": 1.33, "HSE06, relaxed": 0.88}, "barrier_eV": {"r²SCAN": 1.69, "HSE06": 1.92, "DD-PBE0": 2.05, "HISS": 2.35, "HSE06, relaxed": 1.93}, "barrier's_range_across_methods": {"eV": 0.65, "percent_of_their_mean": 33}, "zero-point_change_eV": -0.14, "rates": {"100 °C": {"prefactor_THz": 15000.0, "log10_of_the_rate_per_second": {"r²SCAN": -6.7, "HSE06": -9.8, "DD-PBE0": -11.5, "HISS": -15.5, "HSE06, relaxed": -9.9}, "range_in_decades": 8.8, "H's_rate_over_D's": 2.6}, "250 °C": {"prefactor_THz": 5500.0, "log10_of_the_rate_per_second": {"r²SCAN": -0.5, "HSE06": -2.8, "DD-PBE0": -4.0, "HISS": -6.8, "HSE06, relaxed": -2.9}, "range_in_decades": 6.3, "H's_rate_over_D's": 1.9}, "400 °C": {"prefactor_THz": 3600.0, "log10_of_the_rate_per_second": {"r²SCAN": 2.9, "HSE06": 1.2, "DD-PBE0": 0.2, "HISS": -2.0, "HSE06, relaxed": 1.1}, "range_in_decades": 4.9, "H's_rate_over_D's": 1.7}}, "notes": ["Its prefactor is unusually large, as the modes are much softer at the saddle. The harmonic rate may be too high, or another of its saddles may limit it."]}]}], "note_on_the_runs": "A run of rough relaxations has up to four, with the time of all and the steps of the longest.", "run_times": ["rough r²SCAN relaxations of a search, in our DFT code, 9 runs (168 atoms): 397 to 552 s each on 8 vCPUs (AMD EPYC, Intel Xeon).", "rough r²SCAN bands, with their saddles and descents, in our DFT code, 31 runs (168 atoms): 148 to 2,573 s each on 8 vCPUs (AMD EPYC, Intel Xeon).", "r²SCAN saddle search and single point, in our DFT code, 4 runs (168 atoms): 335 to 434 s each on 8 vCPUs (AMD EPYC).", "single points in HSE06, DD-PBE0, HISS, with the search for lower states, in our DFT code, 6 runs (168 atoms): 40 to 69 s each on one H200.", "HSE06 saddle search and single point, in our DFT code, 3 runs (168 atoms): 31 to 38 s each on one H200.", "r²SCAN relaxation and single point, in our DFT code, 3 runs (168 atoms): 215 to 274 s each on 8 vCPUs (AMD EPYC).", "HSE06 relaxation and single point, in our DFT code, 3 runs (168 atoms): 25 to 30 s each on one H200.", "the whole cell's rough r²SCAN force constants, by finite differences, in our DFT code, 4 runs (168 atoms): 171 to 202 s each on one H200.", "single point with r²SCAN, then the RPA, in our DFT code, 2 runs (168 atoms): 110 to 120 s each on one H200."]}